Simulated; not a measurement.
{"series": "Pairs of Cl on a site of O with a defect on a site of Ga in β-Ga2O3, at the charge 0", "what_changes": "the partner", "about": "These values are gathered from the members' own records, and the series may have further members that aren't given here. A pair of members is compared in the methods that have both. The methods disagree on it if two put it in opposite orders, each by more than any stated margin, and it's otherwise too close to tell if one is within that margin. Signs are counted likewise. A percentage is null where the mean size is within the margin. Agreement between methods doesn't show that they're right.", "quantities": [{"quantity": "the relaxation volume, in Å³", "methods_and_checks": ["Plane-wave PAW DFT, from supercells' stresses, with each method on its own lattice. Against measurements, and as a share of their mean size, HSE06 missed the volumes of 12 dopants in Si, Ge, GaAs and diamond by 20% on average, the pressure shifts of 16 levels in Si, Ge, GaAs and InP by 19%, and the traceless dipoles of 6 defects in Si and diamond by 26%, with every clear sign right. Most of those levels' shifts are largely the band's own. No other host was checked, and so no oxide or nitride."], "members": [{"member": "Be on a site of Ga", "HSE06": 0.9, "DD-r²SCAN": 1.2, "r²SCAN": 1.2}, {"member": "Ca on a site of Ga", "HSE06": 21.8, "DD-r²SCAN": 21.5, "r²SCAN": 21.8, "HSEsol": 20.9}, {"member": "Fe on a site of Ga", "HSE06": 13.7, "DD-r²SCAN": 13.7, "r²SCAN": 13.5}, {"member": "Li on a site of Ga", "HSE06": 9.2, "DD-r²SCAN": 9.1, "r²SCAN": 9.1}, {"member": "Mg on a site of Ga", "HSE06": 11.9, "DD-r²SCAN": 11.8, "r²SCAN": 12.0, "HSEsol": 11.6}, {"member": "Zn on a site of Ga", "HSE06": 11.0, "DD-r²SCAN": 10.8, "r²SCAN": 10.9, "HSEsol": 10.5}], "agreement": {"margin": 0.7, "all methods": {"on_each_member's_sign": {"agree": 6, "disagree": 0}, "on_each_pair's_order": {"agree": 15, "disagree": 0}}, "DD-r²SCAN against HSE06": {"on_each_member's_sign": {"agree": 6, "disagree": 0}, "on_each_pair's_order": {"agree": 15, "disagree": 0}, "mean_difference": -0.0667, "mean_absolute_difference_as_percent_of_the_mean_size": 1.5, "mean_absolute_difference_in_changes_between_members_as_percent_of_their_mean_size": 3.0}, "r²SCAN against HSE06": {"on_each_member's_sign": {"agree": 6, "disagree": 0}, "on_each_pair's_order": {"agree": 15, "disagree": 0}, "mean_difference": 0.0, "mean_absolute_difference_as_percent_of_the_mean_size": 1.2, "mean_absolute_difference_in_changes_between_members_as_percent_of_their_mean_size": 2.7}, "HSEsol against HSE06": {"on_each_member's_sign": {"agree": 3, "disagree": 0}, "on_each_pair's_order": {"agree": 3, "disagree": 0}, "mean_difference": -0.567, "mean_absolute_difference_as_percent_of_the_mean_size": 3.8, "mean_absolute_difference_in_changes_between_members_as_percent_of_their_mean_size": 5.6}}}]}